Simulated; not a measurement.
{"property": "wetting of a surface by a metal: the energies of its first pseudomorphic layers", "metal": "Ag", "substrate": "bare WC(0001), ending in W", "series": ["Whole layers on bare WC(0001), ending in W, by the metal", "Whole layers of Ag, by the substrate"], "slab": "The slab was cut from the bulk crystal, with 7 atomic layers, and W outermost on both sides. The lowest 3 are held at the bulk's places. Its cell has 7 atoms.", "method": "Plane-wave PAW DFT, with a dipole correction, a 16×16 k-mesh and 0.15 eV of Gaussian smearing, from which the energies are extrapolated to none. r²SCAN+rVV10 (cutoff 450 eV) chose the structures. PBEsol (420 eV), rev-vdW-DF2 (420 eV) and RPBE (420 eV) relaxed those again wherever they give a value, with no wider search. All are on r²SCAN+rVV10's lattice. In the DFT code each final energy had a search for lower electronic states with collinear spins, which doesn't try every magnetic order. There is no spin–orbit, zero-point or thermal term, and no vibrations were calculated. The free atom is in each method's lowest state, which needn't be the real atom's.", "search": "Each layer has one atom in the face's smallest cell. It was relaxed from several symmetric places on each of the lowest stacks so far. Each method then relaxed the best again from a shifted start with no symmetry, while the other places may be saddles. The face's smallest cell allows nothing with a longer period, such as a slightly denser or looser layer, a dislocation, a ripple, or an alloy or antiferromagnetic order within a layer, any of which could lie lower. The clean face is unreconstructed too, which favours wetting where the real one reconstructs.", "definitions": "A layer's energy is the best stack's with it less the best without it, for each atom, over the unstrained bulk metal. If the first is negative, a whole layer is lower than large islands on this bare surface, so the metal wets it in equilibrium. If it's positive, this pseudomorphic layer alone doesn't wet.", "known_errors": "This method missed our own mark against measurements. In r²SCAN+rVV10 the first layer's sign gave the observed growth in 29 of 35 pairs, and wrongly said 'wets' in 1 and 'does not wet' in 5, while guessing that metals alone are wetted gets 29. Most of the latter misses are cobalt's. Real growth needn't be in equilibrium, and no nitride or carbide was among those pairs. On twelve of their own faces, metals' layers, which should be zero, were within 0.04 eV of it (about 1% of their cohesive energies). The smallest cell can hold a layer that isn't stable. ", "layers'_energies_over_the_bulk_metal_eV": {"layer 1": {"r²SCAN+rVV10": -0.34, "PBEsol": -0.42, "rev-vdW-DF2": -0.41, "RPBE": -0.37}, "layer 2": {"r²SCAN+rVV10": -0.1, "PBEsol": -0.09, "rev-vdW-DF2": -0.08, "RPBE": -0.05}, "layer 3": {"r²SCAN+rVV10": -0.08, "PBEsol": -0.07, "rev-vdW-DF2": -0.08, "RPBE": -0.06}}, "agreement_on_the_sign": {"layer 1": "all 4 methods agree", "layer 2": "all 4 methods agree", "layer 3": "all 4 methods agree"}, "first_layer's_change_of_the_surface_energy_J_per_m2": {"r²SCAN+rVV10": -0.74, "PBEsol": -0.93, "rev-vdW-DF2": -0.9, "RPBE": -0.81}, "first_layer's_binding_against_free_atoms_eV": {"r²SCAN+rVV10": 3.51, "PBEsol": 3.51, "rev-vdW-DF2": 3.18, "RPBE": 2.38}, "free_atom's_unpaired_electrons": {"r²SCAN+rVV10": 1.0, "PBEsol": 1.0, "rev-vdW-DF2": 1.0, "RPBE": 1.0}, "bulk_metal_cohesive_energy_eV": {"r²SCAN+rVV10": 3.17, "PBEsol": 3.09, "rev-vdW-DF2": 2.77, "RPBE": 2.02}, "in_r²SCAN+rVV10": {"surface_cell_ang": [[2.518, 1.454], [-2.518, 1.454]], "bulk_metal": "fcc, with a = 4.077 Å", "principal_strains_of_the_layers_percent": {"against its own fcc (111)": [0.8, 0.8]}, "clean_slab": {"work_function_eV": 5.12}, "with 1 layer": {"neighbours_beneath_from_the_first_layer_up": ["3 W at 2.90 Å, and straight above C at a depth of 3.73 Å"], "top_layer's_other_places_over_this_one_eV": {"3 W at 2.95 Å": 0.11}, "bader_charges_from_the_first_layer_up_e": [-0.19], "Hirshfeld_moments_from_the_first_layer_up_muB": [0.0], "top_layer's_d_band_centre_within_-10_to_8_eV_of_the_Fermi_level_eV": -4.37, "work_function_eV": 4.94, "atoms_ang": ["W 0.000 0.000 2.000", "C -0.839 1.454 3.416", "W 0.000 0.000 4.833", "C -0.839 1.454 6.250", "W 0.000 0.000 7.669", "C -0.839 1.454 9.099", "W 0.001 0.001 10.470", "Ag 1.679 0.001 12.833"]}, "with 2 layers": {"neighbours_beneath_from_the_first_layer_up": ["3 W at 2.88 Å, and straight above C at a depth of 3.70 Å", "3 Ag at 2.85 Å"], "bader_charges_from_the_first_layer_up_e": [-0.17, -0.04], "Hirshfeld_moments_from_the_first_layer_up_muB": [0.0, 0.0], "top_layer's_d_band_centre_within_-10_to_8_eV_of_the_Fermi_level_eV": -4.48, "work_function_eV": 4.32, "atoms_ang": ["W 0.000 0.000 2.000", "C -0.839 1.454 3.416", "W 0.000 0.000 4.833", "C -0.839 1.454 6.256", "W 0.000 0.000 7.667", "C -0.839 1.454 9.104", "W 0.000 0.000 10.463", "Ag 1.679 0.000 12.800", "Ag 3.358 0.000 15.099"]}, "with 3 layers": {"neighbours_beneath_from_the_first_layer_up": ["3 W at 2.88 Å, and straight above C at a depth of 3.69 Å", "3 Ag at 2.86 Å", "2 Ag at 2.86 Å and 1 Ag at 2.87 Å, and straight above W at a depth of 6.97 Å"], "bader_charges_from_the_first_layer_up_e": [-0.18, 0.01, -0.03], "Hirshfeld_moments_from_the_first_layer_up_muB": [0.0, 0.0, 0.0], "top_layer's_d_band_centre_within_-10_to_8_eV_of_the_Fermi_level_eV": -4.44, "work_function_eV": 4.26, "atoms_ang": ["W 0.000 0.000 2.000", "C -0.839 1.454 3.416", "W 0.000 0.000 4.833", "C -0.839 1.454 6.256", "W 0.000 0.000 7.667", "C -0.838 1.454 9.105", "W 0.001 0.000 10.462", "Ag 1.681 0.000 12.799", "Ag 3.365 0.001 15.113", "Ag 5.048 0.002 17.434"]}}, "run_times": ["r²SCAN+rVV10 relaxation of a clean slab (7 atoms): 46 s on 16 vCPUs (AMD EPYC).", "r²SCAN+rVV10 relaxation of whole layers, with the search for lower states, in the DFT code, 22 runs (8 to 10 atoms): 87 to 501 s each on 8 vCPUs (AMD EPYC, Intel Xeon).", "r²SCAN+rVV10 relaxation of whole layers from a shifted start, with no symmetry, in the DFT code, 3 runs (8 to 10 atoms): 39 to 60 s each on 8 vCPUs (AMD EPYC).", "PBEsol relaxation of a clean slab (7 atoms): 4 s on 16 vCPUs (AMD EPYC).", "PBEsol relaxation of whole layers, with the search for lower states, in the DFT code, 3 runs (8 to 10 atoms): 60 to 83 s each on 8 vCPUs (AMD EPYC).", "PBEsol relaxation of whole layers from a shifted start, with no symmetry, in the DFT code, 3 runs (8 to 10 atoms): 26 to 38 s each on 8 vCPUs (AMD EPYC).", "rev-vdW-DF2 relaxation of a clean slab (7 atoms): 7 s on 16 vCPUs (AMD EPYC).", "rev-vdW-DF2 relaxation of whole layers, with the search for lower states, in the DFT code, 3 runs (8 to 10 atoms): 55 to 108 s each on 8 vCPUs (AMD EPYC, Intel Xeon).", "rev-vdW-DF2 relaxation of whole layers from a shifted start, with no symmetry, in the DFT code, 3 runs (8 to 10 atoms): 32 to 42 s each on 8 vCPUs (AMD EPYC).", "RPBE relaxation of a clean slab (7 atoms): 4 s on 16 vCPUs (AMD EPYC).", "RPBE relaxation of whole layers, with the search for lower states, in the DFT code, 3 runs (8 to 10 atoms): 64 to 104 s each on 8 vCPUs (AMD EPYC).", "RPBE relaxation of whole layers from a shifted start, with no symmetry, in the DFT code, 3 runs (8 to 10 atoms): 28 to 37 s each on 8 vCPUs (AMD EPYC).", "r²SCAN+rVV10 single point of a clean slab, with the search for lower states, in the DFT code (7 atoms): 42 s on 16 vCPUs (AMD EPYC).", "r²SCAN+rVV10 states of a free atom in the DFT code (1 atoms): 28 s on 8 vCPUs (AMD EPYC).", "r²SCAN+rVV10 relaxation of a bulk metal in the DFT code (1 atoms): 8 s on 8 vCPUs (AMD EPYC).", "PBEsol single point of a clean slab, with the search for lower states, in the DFT code (7 atoms): 22 s on 16 vCPUs (AMD EPYC).", "PBEsol states of a free atom in the DFT code (1 atoms): 9 s on 8 vCPUs (AMD EPYC).", "PBEsol relaxation of a bulk metal in the DFT code (1 atoms): 8 s on 8 vCPUs (AMD EPYC).", "rev-vdW-DF2 single point of a clean slab, with the search for lower states, in the DFT code (7 atoms): 25 s on 16 vCPUs (AMD EPYC).", "rev-vdW-DF2 states of a free atom in the DFT code (1 atoms): 23 s on 8 vCPUs (AMD EPYC).", "rev-vdW-DF2 relaxation of a bulk metal in the DFT code (1 atoms): 6 s on 8 vCPUs (AMD EPYC).", "RPBE single point of a clean slab, with the search for lower states, in the DFT code (7 atoms): 21 s on 16 vCPUs (AMD EPYC).", "RPBE states of a free atom in the DFT code (1 atoms): 10 s on 8 vCPUs (AMD EPYC).", "RPBE relaxation of a bulk metal in the DFT code (1 atoms): 8 s on 8 vCPUs (AMD EPYC)."]}